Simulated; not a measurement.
{"formula": "Ti4InGe7", "space_group": "I-4m2", "property": "plasma frequency and Fermi velocity", "method": {"name": "r²SCAN", "program": "The DFT code and BoltzTraP2 26.3.1", "known_error": "In our tests on 28 metals, its plasma frequencies missed the measured ones by 13% in the median and were mostly too high, most of all in the magnets Fe and FeSn, at 1.7 and 2.6 times the measured."}, "notes": ["BoltzTraP2 interpolated the bands from 641 irreducible k-points. The sums over the Fermi surface are at 300 K, without spin–orbit coupling. The plasma frequency is Drude's, unscreened. All electrons are taken to have one mean free path λ, which isn't calculated. Correlations that make electrons heavier are left out."], "structure": {"cell": {"a": 3.721, "c": 28.746}, "sites": [["Ti", "4e", 0, 0, 0.1787], ["Ti", "4f", 0, 0.5, 0.0777], ["In", "2a", 0, 0, 0], ["Ge", "2b", 0, 0, 0.5], ["Ge", "2c", 0, 0.5, 0.25], ["Ge", "2d", 0, 0.5, 0.75], ["Ge", "4e", 0, 0, 0.3436], ["Ge", "4f", 0, 0.5, 0.5941]], "relaxed_in": "r²SCAN", "starting_structure": "a guess, made by putting other elements into another crystal's structure, and relaxing or resizing it with learned potentials"}, "values": {"plasma_frequency_eV": 2.28, "rms_fermi_velocity_1e5_m_per_s": 3.73, "resistivity_times_mean_free_path_1e-16_ohm_m2": 36.5, "lowest_plasma_frequency_eV": 1.44, "highest_plasma_frequency_eV": 2.6, "resistivity_times_mean_free_path_along_best_axis_1e-16_ohm_m2": 28.3, "resistivity_times_mean_free_path_along_worst_axis_1e-16_ohm_m2": 87.2}, "ground_state": {"method": "r²SCAN", "program": "dft", "energy_above_hull_meV_per_atom": 78, "magnetic_order": "none"}, "notes_on_the_results": {"notes": ["The plasma frequency is 2.60 eV in the ab plane and 1.44 along c, with a root mean square of 2.28. On their own k-mesh, these sums have 0.24 states per eV and atom at the Fermi level.", "The resistivity times λ is 28.3 × 10⁻¹⁶ Ω m² in the ab plane and 87.2 along c, with a harmonic mean of 36.5."]}, "run_times": {"this_property": ["r²SCAN single point with band energies (12 atoms, 256 k-points, bands at 51 k-points): 28 s on 4 vCPUs (AMD EPYC).", "r²SCAN single point with band energies, 6 runs (12 atoms, 256 k-points): from 17 s (bands at 273 k-points) to 29 s (bands at 320 k-points) on 16 vCPUs, summing to 2.4 min.", "BoltzTraP2, band interpolation and Boltzmann transport, 4 runs (12 atoms, 6 bands): from 2 s (132 irreducible k-points) to 4 s (641 irreducible k-points) on 4 vCPUs (Intel Xeon), summing to 12 s.", "Together these used 41 vCPU-minutes."]}}